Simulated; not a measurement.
{"material": "Cmcm BaZnOS(010) on Pm-3m CsAu(100)", "family": "junctions of semiconductors and insulators", "design": {"substrate": "CsAu", "film": "BaZnOS", "fit": 1}, "method": "One abrupt interface between two stoichiometric slabs in vacuum, at 0 K, with the film strained to the substrate. Indices are on the axes of each space group's standard setting. Each crystal was relaxed beforehand in r²SCAN+rVV10 in VASP. The learned potential PET-MAD ranked its faces and endings, and with D3 chose the arrangement, and but for magnetic metals and some other magnets set the film's thinning and inner displacements and each slab's far face, which DFT holds as they are. r²SCAN+rVV10 in our DFT code (PAW, 480 eV, dipole correction) relaxed up to 6 Å on each side of the interface, and the same atoms of each slab alone, for up to three pairs of endings. The values are those of the pair with the highest work of separation less the cost of its two cuts, which is the potential's less what the bare slabs gain in DFT. Band edges are those of the unstrained bulk crystals in HSE06, plus any spin–orbit shift from r²SCAN in VASP, lined up by the atoms' potentials in each slab's middle, and followed to the interface along any field there.", "check_against_measurements": {"summary": "The valence offsets were compared with published measurements on 103 pairs, whatever face was measured, and the conduction offsets on 40, many of them derived from measured gaps. They were 0.91 and 0.93 eV off (root mean square). Half of the valence offsets were within 0.38 eV, but 19 missed by over 1 eV, and the worst by 3.9 eV. Sorted afterwards, those with a face that is said to be made neutral by a partly filled plane, or with a warning of a field, did no better than predicting no change, and those with a gap of over 6 eV were about 1.2 eV off. The work and the dipole are unchecked. About a fifth of the library was added after this comparison: most of its magnets, ordered alloys and semimetals, every crystal of over 24 atoms, and those with Pr, Nd or a noble gas.", "properties": {"valence offset": {"bar": "missed, with a mean error in a change of 0.92 eV, against a bar of 0.35 and 1.76 for predicting no change", "least_change_taken_as_resolved": "0.95 eV"}, "conduction offset": {"bar": "missed, with a mean error in a change of 0.70 eV, against a bar of 0.35 and 1.42 for predicting no change", "least_change_taken_as_resolved": "0.95 eV"}}}, "known_limit": "Our DFT code often warns that a k-mesh, which is shifted off Γ, lacks the crystal's symmetry. For 107 bulk crystals with that warning, the HSE06 gaps were within 0.1 eV of VASP's. Its effect on the slabs is untested.", "warnings": ["Nothing tests how far the two crystals would react in time, or whether this interface could be grown. Other faces, endings or oxygen contents can give very different values."], "caution": "Some of these results are doubtful; see the notes after them.", "substrate": {"formula": "CsAu", "space_group": "Pm-3m", "lattice_lengths_A": [4.21, 4.21, 4.21], "face": "(100)", "cells_in_the_ending": 2, "outer_planes_before_relaxing": "Au, Cs₂ at 2.1 Å", "on_the_relaxed_bare_face": "each element's outermost atom lies at a depth of 0.0 Å for Au and 1.7 Å for Cs", "hse06_gap_eV": 1.07, "r2scan_rvv10_gap_without_spin_orbit_coupling_eV": 1.21, "spin_orbit_coupling_included": true, "bare_ionisation_energy_eV": 5.06, "bare_electron_affinity_eV": 3.99}, "film": {"formula": "BaZnOS", "space_group": "Cmcm", "lattice_lengths_A": [3.932, 12.838, 6.094], "face": "(010)", "cells_in_the_ending": 1, "outer_planes_before_relaxing": "S, BaZn at 1.2 Å, O₂ at 2.5 Å", "on_the_relaxed_bare_face": "each element's outermost atom lies at a depth of 0.0 Å for S, 1.2 Å for Zn, 1.2 Å for Ba and 2.5 Å for O", "note": "The lattice lengths are the unstrained crystal's, and the bare levels the strained film's.", "hse06_gap_eV": 3.38, "r2scan_rvv10_gap_without_spin_orbit_coupling_eV": 2.62, "spin_orbit_coupling_included": true, "bare_ionisation_energy_eV": 6.3, "bare_electron_affinity_eV": 2.92}, "fit": "3 cells of BaZnOS(010) on 4 of CsAu(100), with [001] along [011], in 70.9 Å² and 120 atoms; the film is strained by +0.9% and −2.3% in the plane and +0.3% along its normal", "values": {"valence_offset_eV": -0.99, "conduction_offset_eV": 1.32, "work_of_separation_J_per_m2": 0.7, "shortest_distance_across_A": 3.14, "interface_dipole_eV": 0.25, "alignment": "straddling (type I), with the lower conduction edge in CsAu and the higher valence edge in CsAu"}, "standard_errors": {}, "definitions": {"valence_offset_eV": "The film's valence edge less the substrate's.", "conduction_offset_eV": "The film's conduction edge less the substrate's.", "work_of_separation_J_per_m2": "The energy to part the interface into two relaxed slabs, with the film still strained.", "shortest_distance_across_A": "The shortest distance between an atom of the substrate and one of the film.", "interface_dipole_eV": "How far joining raises the film's levels against the substrate's, from where a common vacuum level puts them."}, "search": ["the learned potential PET-MAD, with D3's dispersion, relaxed 32 placings of 2 pairs of endings, and has a work of separation of 0.67 J/m² for this one", "CsAu(100) is made neutral by a partly filled outer plane, and ends, before relaxing and in 2 cells of its face, in Au, Cs₂ at 2.1 Å", "BaZnOS ends, before relaxing and in one cell of its face, in S, BaZn at 1.2 Å, O₂ at 2.5 Å"], "other_endings": ["in the same DFT with CsAu ending in Cs, Au₂ at 2.1 Å, which ranks 0.51 J/m² behind: valence offset −3.92 eV, conduction offset −1.62 eV, dipole +0.49 eV and work of separation 0.16 J/m², with a bare ionisation energy of 1.88 eV for CsAu and S–Cs nearest across (its joined cell's furthest atom, of Cs, moved 0.41 Å; less sure, for charge in r²SCAN's own bands)"], "bonding": "shortest distance across 3.14 Å (Ba–Au, the film's atom first); contacts within 1.17 times their covalent radii and 0.7 Å of both atoms' shortest: Ba–Au 5.6 per nm² at 3.14–3.52 Å, S–Cs 5.6 per nm² at 3.37–4.06 Å", "structure": {"cell_A": [[4.21, 4.21, 0.0], [-8.42, 8.42, 0.0], [0.0, 0.0, 57.6]], "symbols": "Au Cs Cs Au Au Cs Cs Au Au Cs Cs Au Au Cs Cs Au Au Cs Cs Au Au Cs Cs Au Au Cs Cs Au Au Cs Cs Au Au Cs Cs Au Au Cs Cs Au Au Cs Cs Au Au Cs Cs Au S Ba Zn O O Zn Ba S S Ba Zn O O Zn Ba S S Ba Zn O O Zn Ba S S Ba Zn O O Zn Ba S S Ba Zn O O Zn Ba S S Ba Zn O O Zn Ba S S Ba Zn O O Zn Ba S S Ba Zn O O Zn Ba S S Ba Zn O O Zn Ba S", "substrate_atoms": 48, "positions_from_the_learned_potential_A": [[2.09, 2.1, 6.94], [-4.21, 12.63, 8.65], [0.01, 4.21, 8.65], [2.1, 2.1, 10.82], [2.1, 6.32, 10.72], [0.0, 0.0, 12.85], [0.0, 4.21, 12.85], [-6.31, 10.52, 14.95], [2.1, 6.31, 14.95], [0.0, 0.0, 17.06], [0.0, 4.21, 17.06], [-6.31, 10.52, 19.16], [2.1, 6.31, 19.16], [0.0, 0.0, 21.27], [0.0, 4.21, 21.27], [-6.31, 10.52, 23.37], [2.1, 6.31, 23.37], [0.0, 0.0, 25.48], [0.0, 4.21, 25.48], [2.13, 2.14, 27.42], [1.99, 6.39, 27.57], [0.01, 0.04, 29.26], [0.08, 4.05, 29.75], [2.39, 5.92, 31.38], [-2.12, 6.31, 6.94], [-0.0, 8.42, 8.65], [-4.2, 8.42, 8.65], [-2.11, 6.31, 10.82], [-2.11, 10.53, 10.72], [-4.21, 4.21, 12.85], [-4.21, 8.42, 12.85], [-2.1, 6.31, 14.95], [-6.31, 6.31, 14.95], [-4.21, 4.21, 17.06], [-4.21, 8.42, 17.06], [-2.1, 6.31, 19.16], [-6.31, 6.31, 19.16], [-4.21, 4.21, 21.27], [-4.21, 8.42, 21.27], [-2.1, 6.31, 23.37], [-6.31, 6.31, 23.37], [-4.21, 4.21, 25.48], [-4.21, 8.42, 25.48], [-2.11, 6.33, 27.77], [-2.05, 10.43, 27.58], [-4.21, 4.22, 30.01], [-4.39, 8.53, 29.74], [-2.53, 10.84, 31.38], [1.31, 6.98, 50.66], [-0.79, 4.87, 49.46], [2.72, 5.57, 49.49], [-0.43, 2.43, 48.17], [1.64, 4.5, 48.19], [-2.2, 6.27, 46.87], [1.32, 6.98, 46.84], [-0.79, 4.87, 45.69], [2.72, 5.57, 44.24], [0.62, 3.47, 43.11], [1.32, 6.98, 43.03], [-1.84, 3.82, 41.75], [0.26, 5.93, 41.74], [-0.79, 4.87, 40.46], [-0.09, 8.38, 40.38], [0.61, 3.47, 39.25], [1.35, 6.95, 37.81], [-0.77, 4.86, 36.7], [2.76, 5.53, 36.59], [-0.42, 2.4, 35.29], [1.69, 4.5, 35.29], [-2.19, 6.28, 34.1], [1.33, 6.97, 34.15], [-0.84, 4.93, 32.87], [-1.49, 9.78, 50.66], [-3.59, 7.67, 49.46], [-0.09, 8.38, 49.49], [-3.23, 5.23, 48.17], [-1.16, 7.31, 48.19], [-5.0, 9.08, 46.87], [-1.49, 9.78, 46.84], [-3.6, 7.68, 45.69], [-0.09, 8.38, 44.24], [-2.19, 6.27, 43.11], [-1.49, 9.78, 43.03], [-4.64, 6.62, 41.75], [-2.54, 8.73, 41.74], [-3.6, 7.68, 40.46], [-2.89, 11.19, 40.38], [-2.19, 6.28, 39.25], [-1.52, 9.81, 37.81], [-3.61, 7.7, 36.7], [-0.08, 8.38, 36.7], [-3.24, 5.22, 35.41], [-1.13, 7.33, 35.41], [-5.01, 9.09, 33.95], [-1.5, 9.79, 34.15], [-3.54, 7.63, 32.87], [4.12, 4.17, 50.66], [2.02, 2.06, 49.46], [-2.9, 11.19, 49.49], [-6.04, 8.04, 48.17], [-3.97, 10.11, 48.19], [0.61, 3.47, 46.87], [4.12, 4.17, 46.84], [2.02, 2.07, 45.69], [-2.89, 11.19, 44.24], [-5.0, 9.08, 43.11], [4.12, 4.17, 43.03], [0.97, 1.01, 41.75], [3.07, 3.12, 41.74], [2.02, 2.07, 40.46], [2.72, 5.57, 40.38], [-5.0, 9.08, 39.25], [4.12, 4.17, 37.84], [2.02, 2.07, 36.64], [-2.94, 11.23, 36.59], [-6.07, 8.05, 35.3], [-3.96, 10.16, 35.3], [0.63, 3.46, 33.95], [4.12, 4.17, 33.85], [2.02, 2.06, 32.7]], "relaxed_positions_A": [[2.09, 2.1, 6.94], [-4.21, 12.63, 8.65], [0.01, 4.21, 8.65], [2.1, 2.1, 10.82], [2.1, 6.32, 10.72], [0.0, 0.0, 12.85], [0.0, 4.21, 12.85], [-6.31, 10.52, 14.95], [2.1, 6.31, 14.95], [0.0, 0.0, 17.06], [0.0, 4.21, 17.06], [-6.31, 10.52, 19.16], [2.1, 6.31, 19.16], [0.0, 0.0, 21.27], [0.0, 4.21, 21.27], [-6.31, 10.52, 23.37], [2.1, 6.31, 23.37], [0.0, 0.0, 25.48], [0.0, 4.21, 25.48], [2.11, 2.12, 27.39], [1.99, 6.39, 27.61], [0.01, 0.03, 29.27], [0.1, 4.05, 29.73], [2.39, 5.95, 31.37], [-2.12, 6.31, 6.94], [-0.0, 8.42, 8.65], [-4.2, 8.42, 8.65], [-2.11, 6.31, 10.82], [-2.11, 10.53, 10.72], [-4.21, 4.21, 12.85], [-4.21, 8.42, 12.85], [-2.1, 6.31, 14.95], [-6.31, 6.31, 14.95], [-4.21, 4.21, 17.06], [-4.21, 8.42, 17.06], [-2.1, 6.31, 19.16], [-6.31, 6.31, 19.16], [-4.21, 4.21, 21.27], [-4.21, 8.42, 21.27], [-2.1, 6.31, 23.37], [-6.31, 6.31, 23.37], [-4.21, 4.21, 25.48], [-4.21, 8.42, 25.48], [-2.1, 6.33, 27.76], [-2.04, 10.42, 27.61], [-4.21, 4.23, 30.01], [-4.38, 8.54, 29.73], [-2.5, 10.84, 31.37], [1.31, 6.98, 50.67], [-0.79, 4.87, 49.47], [2.72, 5.57, 49.5], [-0.42, 2.43, 48.18], [1.64, 4.5, 48.2], [-2.19, 6.27, 46.88], [1.32, 6.98, 46.85], [-0.79, 4.87, 45.7], [2.72, 5.57, 44.25], [0.62, 3.47, 43.12], [1.32, 6.98, 43.04], [-1.83, 3.82, 41.75], [0.27, 5.93, 41.75], [-0.79, 4.87, 40.47], [-0.08, 8.38, 40.39], [0.62, 3.47, 39.26], [1.35, 6.94, 37.81], [-0.77, 4.85, 36.69], [2.77, 5.53, 36.58], [-0.41, 2.39, 35.28], [1.7, 4.5, 35.28], [-2.19, 6.27, 34.11], [1.32, 6.97, 34.15], [-0.84, 4.92, 32.86], [-1.49, 9.78, 50.67], [-3.59, 7.67, 49.47], [-0.09, 8.38, 49.5], [-3.23, 5.23, 48.18], [-1.16, 7.3, 48.2], [-5.0, 9.08, 46.88], [-1.49, 9.78, 46.85], [-3.59, 7.68, 45.7], [-0.09, 8.38, 44.25], [-2.19, 6.27, 43.12], [-1.49, 9.78, 43.04], [-4.64, 6.62, 41.75], [-2.54, 8.73, 41.75], [-3.59, 7.68, 40.47], [-2.89, 11.19, 40.39], [-2.19, 6.27, 39.26], [-1.52, 9.81, 37.81], [-3.61, 7.7, 36.69], [-0.08, 8.38, 36.7], [-3.24, 5.22, 35.41], [-1.13, 7.33, 35.41], [-5.01, 9.09, 33.94], [-1.49, 9.79, 34.15], [-3.54, 7.63, 32.86], [4.12, 4.17, 50.67], [2.02, 2.06, 49.47], [-2.9, 11.19, 49.5], [-6.04, 8.04, 48.18], [-3.97, 10.11, 48.2], [0.61, 3.47, 46.88], [4.12, 4.17, 46.85], [2.02, 2.06, 45.7], [-2.89, 11.19, 44.25], [-5.0, 9.08, 43.12], [4.13, 4.17, 43.04], [0.97, 1.01, 41.75], [3.07, 3.12, 41.75], [2.02, 2.07, 40.47], [2.72, 5.57, 40.39], [-5.0, 9.08, 39.26], [4.12, 4.17, 37.84], [2.02, 2.06, 36.63], [-2.94, 11.23, 36.58], [-6.08, 8.05, 35.29], [-3.97, 10.16, 35.28], [0.63, 3.46, 33.94], [4.12, 4.17, 33.83], [2.02, 2.06, 32.67]], "largest_force_eV_per_A": 0.016}, "notes_on_the_results": {"warnings": ["CsAu's bare levels, and so the dipole, are those of its partly filled plane, and may be far from a real surface's. So may the line-up, where the crystals hardly bond."]}, "run_times": ["structure search with the learned potential PET-MAD and D3 (120 atoms): 201 s on 16 vCPUs (AMD EPYC).", "r²SCAN+rVV10 potentials and edges of a bulk crystal in our DFT code, 2 runs (2 to 8 atoms): 4 to 7 s each on 16 vCPUs (AMD EPYC, Intel Xeon).", "HSE06 band edges of a bulk crystal in our DFT code, 2 runs (2 to 8 atoms): 5 to 10 s each on 16 vCPUs (AMD EPYC).", "r²SCAN+rVV10 relaxation of a slab in our DFT code, 5 runs (48 to 120 atoms): 52 to 572 s each on 16 vCPUs (AMD EPYC, Intel Xeon).", "r²SCAN+rVV10 single point of a slab in our DFT code, 5 runs (48 to 120 atoms): 28 to 272 s each on 16 vCPUs (AMD EPYC, Intel Xeon)."]}